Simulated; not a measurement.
{"series": "Paramagnetic pairs with an interstitial O in β-Ga₂O₃, at the charge +1", "what_changes": "its partner (a small v is a vacancy)", "about": "These values are gathered from the members' own records, and the series may have further members that aren't given here. A pair of members is compared in the methods that have both. The methods disagree on it if two put it in opposite orders, each by more than any stated margin, and it's otherwise too close to tell if one is within that margin. Signs are counted likewise. A percentage is null where the mean size is within the margin. Agreement between methods doesn't show that they're right.", "quantities": [{"quantity": "the principal hyperfine coupling of ⁶⁹Ga, for the shell and along the axis where it's largest in HSE06, in MHz", "methods_and_checks": ["These are calculated by DFT in VASP, in HSE06, a dielectric-dependent PBE0, r²SCAN and PBEsol, all at HSE06's static structure, with no spin–orbit coupling. Even in the hybrids, a small isotropic part can be off by tens of per cent or more for that reason, as each record's tests on radicals show. Each cell has one k-point. For the same spin density a coupling goes as 1/S. Against measured couplings, HSE06's median error in size was 7% for nuclei other than transition-metal guests' own, which passed our check, and 39% for those, which missed it: d³ and d⁵ ions were too small, and the d⁷ and d⁸ ions of Co, Ni and Cu too large."], "members": [{"member": "Al_Ga, S = 1/2", "note": "on site 2 of Ga's 2 kinds (6 O at a mean 2.00 Å in the crystal)", "HSE06": -20.0, "DD-PBE0": -19.8, "r²SCAN": -25.7, "PBEsol": -24.1}, {"member": "O_i, S = 1/2", "note": "never the lowest charge", "HSE06": -33.7, "DD-PBE0": -32.6, "r²SCAN": -51.5, "PBEsol": -48.1}], "agreement": {"margin": 1.0, "all methods": {"on_each_member's_sign": {"agree": 2, "disagree": 0}, "on_each_pair's_order": {"agree": 1, "disagree": 0}}, "DD-PBE0 against HSE06": {"on_each_member's_sign": {"agree": 2, "disagree": 0}, "on_each_pair's_order": {"agree": 1, "disagree": 0}, "mean_difference": 0.65, "mean_absolute_difference_as_percent_of_the_mean_size": 2.4, "mean_absolute_difference_in_changes_between_members_as_percent_of_their_mean_size": 6.6}, "r²SCAN against HSE06": {"on_each_member's_sign": {"agree": 2, "disagree": 0}, "on_each_pair's_order": {"agree": 1, "disagree": 0}, "mean_difference": -11.7, "mean_absolute_difference_as_percent_of_the_mean_size": 43.8, "mean_absolute_difference_in_changes_between_members_as_percent_of_their_mean_size": 88.3}, "PBEsol against HSE06": {"on_each_member's_sign": {"agree": 2, "disagree": 0}, "on_each_pair's_order": {"agree": 1, "disagree": 0}, "mean_difference": -9.25, "mean_absolute_difference_as_percent_of_the_mean_size": 34.5, "mean_absolute_difference_in_changes_between_members_as_percent_of_their_mean_size": 75.2}}}, {"quantity": "the principal hyperfine coupling of ¹⁷O, for the shell and along the axis where it's largest in HSE06, in MHz", "methods_and_checks": ["These are calculated by DFT in VASP, in HSE06, a dielectric-dependent PBE0, r²SCAN and PBEsol, all at HSE06's static structure, with no spin–orbit coupling. Even in the hybrids, a small isotropic part can be off by tens of per cent or more for that reason, as each record's tests on radicals show. Each cell has one k-point. For the same spin density a coupling goes as 1/S. Against measured couplings, HSE06's median error in size was 7% for nuclei other than transition-metal guests' own, which passed our check, and 39% for those, which missed it: d³ and d⁵ ions were too small, and the d⁷ and d⁸ ions of Co, Ni and Cu too large."], "members": [{"member": "Al_Ga, S = 1/2", "note": "on site 2 of Ga's 2 kinds (6 O at a mean 2.00 Å in the crystal)", "HSE06": -234.0, "DD-PBE0": -236.0, "r²SCAN": -247.0, "PBEsol": -182.0}, {"member": "O_i, S = 1/2", "note": "never the lowest charge", "HSE06": -238.0, "DD-PBE0": -241.0, "r²SCAN": -247.0, "PBEsol": -177.0}], "agreement": {"margin": 1.0, "all methods": {"on_each_member's_sign": {"agree": 2, "disagree": 0}, "on_each_pair's_order": {"agree": 0, "disagree": 1}}, "DD-PBE0 against HSE06": {"on_each_member's_sign": {"agree": 2, "disagree": 0}, "on_each_pair's_order": {"agree": 1, "disagree": 0}, "mean_difference": -2.5, "mean_absolute_difference_as_percent_of_the_mean_size": 1.1, "mean_absolute_difference_in_changes_between_members_as_percent_of_their_mean_size": 25.0}, "r²SCAN against HSE06": {"on_each_member's_sign": {"agree": 2, "disagree": 0}, "on_each_pair's_order": {"agree": 0, "disagree": 0, "too_close_to_tell": 1}, "mean_difference": -11.0, "mean_absolute_difference_as_percent_of_the_mean_size": 4.7, "mean_absolute_difference_in_changes_between_members_as_percent_of_their_mean_size": 100.0}, "PBEsol against HSE06": {"on_each_member's_sign": {"agree": 2, "disagree": 0}, "on_each_pair's_order": {"agree": 0, "disagree": 1}, "mean_difference": 56.5, "mean_absolute_difference_as_percent_of_the_mean_size": 23.9, "mean_absolute_difference_in_changes_between_members_as_percent_of_their_mean_size": 225.0}}}]}